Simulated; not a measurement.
{"series": "Core-level shifts of the host's atoms around a guest on a site of Ge next to a vacancy of O in rutile GeO₂", "what_changes": "the guest and the charge, and with them at times the shape or the kind of site", "about": "These values are gathered from the members' own records, and the series may have further members that aren't given here. A pair of members is compared in the methods that have both. The methods disagree on it if two put it in opposite orders, each by more than any stated margin, and it's otherwise too close to tell if one is within that margin. Signs are counted likewise. A percentage is null where the mean size is within the margin. Agreement between methods doesn't show that they're right.", "quantities": [{"quantity": "the O 1s shift of any O that is bonded to H, or else of the defect's own O, or else of the one whose bonds it changes most, or if our count of bonds finds none, of the one within 5.5 Å that has the largest initial-state shift, against its own site in the perfect crystal (or, if it's on none, the mean of the sites), in eV", "methods_and_checks": ["Each is a ΔSCF shift in VASP, with a whole core hole, on r²SCAN's structure in a cell of 144 sites, and is positive for a higher binding energy. A small v is a vacancy. This method missed its lab check: r²SCAN's shifts of hosts' atoms were a mean 56% off those measured for the same bonds at surfaces, at interfaces and in films, mostly too large at charged defects and too small at neutral ones, and its shifts of guests were 89% off. That of Si–H in silicon had the wrong sign, and no metal's line was checked."], "members": [{"member": "Al_Ge–v_O(+1)", "note": "The O is on or near a site of its own, 1.8 Å from the nearest part of the defect, and has 2 Ge at 1.80 to 2.04 Å and 1 Al at 1.83 Å. Another O's initial-state shift in r²SCAN is the other way, -0.27 eV against this one's +0.38.", "r²SCAN": 0.47, "HSE06": 0.48, "PBEsol": 0.45}, {"member": "Al_Ge–v_O(-1)", "note": "The O is on or near a site of its own, 1.9 Å from the nearest part of the defect, and has 1 Al at 1.86 Å and 2 Ge at 1.87 to 1.89 Å.", "r²SCAN": -0.52, "HSE06": -0.54, "PBEsol": -0.5}, {"member": "As_Ge–v_O(+1)", "note": "The O is on or near a site of its own, 1.9 Å from the nearest part of the defect, and has 1 As at 1.90 Å and 2 Ge at 1.90 to 1.97 Å.", "r²SCAN": 0.35, "HSE06": 0.35, "PBEsol": 0.32}, {"member": "As_Ge–v_O(-1)", "note": "The O is on or near a site of its own, 2.0 Å from the nearest part of the defect, and has 2 Ge at 1.85 to 1.86 Å and 1 As at 2.01 Å.", "r²SCAN": -0.94, "HSE06": -0.97, "PBEsol": -0.89}, {"member": "Ga_Ge–v_O(+1)", "note": "The O is on or near a site of its own, 1.9 Å from the nearest part of the defect, and has 2 Ge at 1.79 to 1.99 Å and 1 Ga at 1.88 Å.", "r²SCAN": 0.52, "HSE06": 0.55, "PBEsol": 0.52}, {"member": "Ga_Ge–v_O(-1)", "note": "The O is on or near a site of its own, 1.9 Å from the nearest part of the defect, and has 2 Ge at 1.86 to 1.87 Å and 1 Ga at 1.91 Å.", "r²SCAN": -0.59, "HSE06": -0.6, "PBEsol": -0.55}, {"member": "Sb_Ge–v_O(+1)", "note": "The O is on or near a site of its own, 2.0 Å from the nearest part of the defect, and has 2 Ge at 1.86 Å and 1 Sb at 2.03 Å.", "r²SCAN": 0.23, "HSE06": 0.21, "PBEsol": 0.23}, {"member": "Si_Ge–v_O(+2)", "note": "The O is on or near a site of its own, 1.7 Å from the nearest part of the defect, and has 1 Si at 1.65 Å and 2 Ge at 1.89 Å.", "r²SCAN": 1.41, "HSE06": 1.4, "PBEsol": 1.35}, {"member": "Si_Ge–v_O(0)", "note": "The O is on or near a site of its own, 1.7 Å from the nearest part of the defect, and has 1 Si at 1.67 Å and 2 Ge at 1.90 Å. Another O's initial-state shift in r²SCAN is the other way, -0.43 eV against this one's +0.41.", "r²SCAN": 0.74, "HSE06": 0.73, "PBEsol": 0.7}], "agreement": {"margin": 0.1, "all methods": {"on_each_member's_sign": {"agree": 9, "disagree": 0}, "on_each_pair's_order": {"agree": 33, "disagree": 0, "too_close_to_tell": 3}}, "HSE06 against r²SCAN": {"on_each_member's_sign": {"agree": 9, "disagree": 0}, "on_each_pair's_order": {"agree": 34, "disagree": 0, "too_close_to_tell": 2}, "mean_difference": -0.00667, "mean_absolute_difference_as_percent_of_the_mean_size": 2.4, "mean_absolute_difference_in_changes_between_members_as_percent_of_their_mean_size": 2.4}, "PBEsol against r²SCAN": {"on_each_member's_sign": {"agree": 9, "disagree": 0}, "on_each_pair's_order": {"agree": 33, "disagree": 0, "too_close_to_tell": 3}, "mean_difference": -0.00444, "mean_absolute_difference_as_percent_of_the_mean_size": 4.5, "mean_absolute_difference_in_changes_between_members_as_percent_of_their_mean_size": 5.1}}}, {"quantity": "the Ge 2p shift of the defect's own Ge, or else of the one whose bonds it changes most, or if our count of bonds finds none, of the one within 5.5 Å that has the largest initial-state shift, against its own site in the perfect crystal (or, if it's on none, the mean of the sites), in eV", "methods_and_checks": ["Each is a ΔSCF shift in VASP, with a whole core hole, on r²SCAN's structure in a cell of 144 sites, and is positive for a higher binding energy. A small v is a vacancy. This method missed its lab check: r²SCAN's shifts of hosts' atoms were a mean 56% off those measured for the same bonds at surfaces, at interfaces and in films, mostly too large at charged defects and too small at neutral ones, and its shifts of guests were 89% off. That of Si–H in silicon had the wrong sign, and no metal's line was checked."], "members": [{"member": "Al_Ge–v_O(+1)", "note": "The Ge is on or near a site of its own, 2.1 Å from the nearest part of the defect, and has 5 O at 1.77 to 1.88 Å.", "r²SCAN": 0.66, "HSE06": 0.71, "PBEsol": 0.65}, {"member": "Al_Ge–v_O(-1)", "note": "The Ge is on or near a site of its own, 1.7 Å from the nearest part of the defect, and has 5 O at 1.91 to 1.95 Å.", "r²SCAN": -1.09, "HSE06": -1.1, "PBEsol": -0.99}, {"member": "As_Ge–v_O(+1)", "note": "The Ge is on or near a site of its own, 2.1 Å from the nearest part of the defect, and has 5 O at 1.79 to 1.89 Å.", "r²SCAN": 0.48, "HSE06": 0.56, "PBEsol": 0.48}, {"member": "As_Ge–v_O(-1)", "note": "The Ge is on or near a site of its own, 1.8 Å from the nearest part of the defect, and has 5 O at 1.91 to 1.96 Å.", "r²SCAN": -1.3, "HSE06": -1.3, "PBEsol": -1.19}, {"member": "Ga_Ge–v_O(+1)", "note": "The Ge is on or near a site of its own, 2.1 Å from the nearest part of the defect, and has 5 O at 1.77 to 1.88 Å.", "r²SCAN": 0.65, "HSE06": 0.7, "PBEsol": 0.64}, {"member": "Ga_Ge–v_O(-1)", "note": "The Ge is on or near a site of its own, 1.8 Å from the nearest part of the defect, and has 5 O at 1.91 to 1.95 Å.", "r²SCAN": -1.08, "HSE06": -1.09, "PBEsol": -0.99}, {"member": "Sb_Ge–v_O(+1)", "note": "The Ge is on or near a site of its own, 2.1 Å from the nearest part of the defect, and has 5 O at 1.80 to 1.90 Å.", "r²SCAN": 0.3, "HSE06": 0.38, "PBEsol": 0.32}, {"member": "Si_Ge–v_O(+2)", "note": "The Ge is on or near a site of its own, 2.1 Å from the nearest part of the defect, and has 5 O at 1.77 to 1.87 Å.", "r²SCAN": 1.0, "HSE06": 1.05, "PBEsol": 0.98}, {"member": "Si_Ge–v_O(0)", "note": "The Ge is on or near a site of its own, 1.7 Å from the nearest part of the defect, and has 5 O at 1.90 to 1.95 Å.", "r²SCAN": -0.88, "HSE06": -0.89, "PBEsol": -0.78}], "agreement": {"margin": 0.1, "all methods": {"on_each_member's_sign": {"agree": 9, "disagree": 0}, "on_each_pair's_order": {"agree": 34, "disagree": 0, "too_close_to_tell": 2}}, "HSE06 against r²SCAN": {"on_each_member's_sign": {"agree": 9, "disagree": 0}, "on_each_pair's_order": {"agree": 34, "disagree": 0, "too_close_to_tell": 2}, "mean_difference": 0.0311, "mean_absolute_difference_as_percent_of_the_mean_size": 4.6, "mean_absolute_difference_in_changes_between_members_as_percent_of_their_mean_size": 4.2}, "PBEsol against r²SCAN": {"on_each_member's_sign": {"agree": 9, "disagree": 0}, "on_each_pair's_order": {"agree": 34, "disagree": 0, "too_close_to_tell": 2}, "mean_difference": 0.0422, "mean_absolute_difference_as_percent_of_the_mean_size": 6.2, "mean_absolute_difference_in_changes_between_members_as_percent_of_their_mean_size": 6.0}}}]}